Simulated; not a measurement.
{"material": "Pm-3m ZrRu(100) on Ia-3 In₂O₃(100)", "family": "metals on semiconductors and insulators", "design": {"substrate": "In2O3", "film": "ZrRu", "fit": 1}, "method": "One abrupt interface between two stoichiometric slabs in vacuum, at 0 K, with the film strained to the substrate. Indices are on the axes of each space group's standard setting. Each crystal was relaxed beforehand in r²SCAN+rVV10 in VASP. The learned potential PET-MAD ranked its faces and endings, and with D3 chose the arrangement, and but for magnetic metals and some other magnets set the film's thinning and inner displacements and each slab's far face, which DFT holds as they are. r²SCAN+rVV10 in our DFT code (PAW, 480 eV, dipole correction) relaxed up to 6 Å on each side of the interface, and the same atoms of each slab alone, for up to three pairs of endings. The values are those of the pair with the highest work of separation less the cost of its two cuts, which is the potential's less what the bare slabs gain in DFT. That pair's bare substrate is then looked up in a table, made once beforehand, of the slabs that this library's calculations relaxed for the same cut of that face. The lowest in the same cell and on the same k-mesh is taken, unless one on another mesh, or in a smaller cell that tiles this one, is clearly lower. Any with more paired anions is passed over. The table's slab is run as it stands, in this cell and on this k-mesh, and here it's 0.41 J/m² lower than the search's own. So the work of separation, the substrate's bare levels and the dipole are that slab's. The bare film is the search's own, and may not be its lowest. The field that carries the joined cell's band edges to the interface is still fitted with the search's own slab. Band edges are those of the unstrained bulk crystals in HSE06, plus any spin–orbit shift, lined up by the atoms' potentials in each slab's middle, and followed to the interface along any field there. The spin–orbit shifts of In₂O₃ are from r²SCAN in VASP.", "check_against_measurements": {"summary": "The barriers were compared with published measurements on 249 pairs, whatever face was measured and with a pair's two barriers related by its measured gap, and were 0.45 eV off for electrons and 0.53 for holes (root mean square), with the largest misses on wide gaps. Their differences between two substrates under one metal beat predicting none, though for electrons only narrowly without the gaps of over 5 eV, but those between two metals on one substrate didn't: they were 0.44 eV off against 0.38, though 70% of those measured at 0.2 eV or more had the right sign. The works were compared with those of 62 pairs, mostly from liquid drops on ceramics or glass and then raised by 28% (the median by which the solid metals' calculated surface energies exceed their liquids' measured surface tensions), and were 0.76 J/m² too high on average, most of all on nitrides, SiC and diamond, and their differences were worse than predicting none (1.04 against 0.54 J/m²). The dipole is unchecked. Where two metals' barriers were calculated to differ by 0.65 eV or more, the measured difference was typically a third of that, so a ranking of metals is the calculation's, and may not hold in real contacts. The 25 electron barriers that were calculated at 0.6 eV or less, with 1.5 eV or more for holes, were 0.5 eV too low on average. About a fifth of the library was added after this comparison: most of its magnets, ordered alloys and semimetals, every crystal of over 24 atoms, and those with Pr, Nd or a noble gas. Eleven electron barriers with those metals, seven of them Cr's, were then 0.77 eV off, or 0.43 without Cr on BN, which was 2.2 eV too low. Three more were stopped unfinished.", "properties": {"electron barrier": {"bar": "missed, with an error in a change of substrate of 0.63 eV, against a bar of 0.40 and 1.31 for predicting no change", "least_change_taken_as_resolved": "0.65 eV"}, "hole barrier": {"bar": "missed, with an error in a change of substrate of 0.80 eV, against a bar of 0.40 and 1.71 for predicting no change", "least_change_taken_as_resolved": "0.8 eV"}}, "failed": {"a barrier's change between two metals on one substrate": "an error of 0.44 eV, against a bar of 0.40 and 0.38 for predicting no change", "work of separation": "an error in a change of 1.04 J/m², against a bar of 0.45 and 0.54 for predicting no change"}}, "known_limit": "Against measurements of liquid metals on crystals with a gap, this method's works of separation did worse than predicting no change. They are those of ideal, clean faces, and can be many times the measured ones, above all on diamond, SiC and nitrides.", "warnings": ["Only those faces of In₂O₃ that have small cells were tried, so it may have one of lower energy.", "Nothing tests how far the two crystals would react in time, or whether this interface could be grown. Other faces, endings or oxygen contents can give very different values."], "caution": "Some of these results are doubtful; see the notes after them.", "substrate": {"formula": "In2O3", "space_group": "Ia-3", "lattice_lengths_A": [10.15, 10.15, 10.15], "face": "(100)", "cells_in_the_ending": 1, "outer_planes_before_relaxing": "O, In₂ at 1.2 Å, In₂ at 1.5 Å, O₇ at 2.4 Å (the cut goes through a plane of O₈, and leaves it partly filled, with O)", "on_the_relaxed_bare_face": "each element's outermost atom lies at a depth of 0.0 Å for O and 1.2 Å for In", "hse06_gap_eV": 2.6, "r2scan_rvv10_gap_without_spin_orbit_coupling_eV": 1.61, "spin_orbit_coupling_included": true, "bare_ionisation_energy_eV": 8.23, "bare_electron_affinity_eV": 5.63}, "film": {"formula": "ZrRu", "space_group": "Pm-3m", "lattice_lengths_A": [3.254, 3.254, 3.254], "face": "(100)", "cells_in_the_ending": 1, "outer_planes_before_relaxing": "Zr, Ru at 1.6 Å", "on_the_relaxed_bare_face": "each element's outermost atom lies at a depth of 0.0 Å for Zr and 1.5 Å for Ru", "note": "The lattice lengths are the unstrained crystal's, and the bare levels the strained film's.", "bare_work_function_eV": 4.3}, "fit": "10 cells of ZrRu(100) on 1 of In₂O₃(100), with [03-1] along [001], in 103.0 Å² and 240 atoms; the film is strained by −1.4% and −1.4% in the plane and +0.7% along its normal", "values": {"electron_barrier_eV": -0.66, "hole_barrier_eV": 3.27, "work_of_separation_J_per_m2": 3.7, "shortest_distance_across_A": 1.99, "interface_dipole_eV": -0.67}, "standard_errors": {"electron_barrier_eV": 0.66, "hole_barrier_eV": 0.66, "interface_dipole_eV": 0.66}, "definitions": {"electron_barrier_eV": "The substrate's conduction edge less the Fermi level.", "hole_barrier_eV": "The Fermi level less the substrate's valence edge.", "work_of_separation_J_per_m2": "The energy to part the interface into two relaxed slabs, with the film still strained.", "shortest_distance_across_A": "The shortest distance between an atom of the substrate and one of the film.", "interface_dipole_eV": "How far joining raises the film's levels against the substrate's, from where a common vacuum level puts them.", "standard_errors": "Rough allowances for tied endings, a field in a slab, charge in r²SCAN's bands or a semimetal's gap on the k-mesh. They aren't statistical, and leave out the method's own error."}, "search": ["the learned potential PET-MAD, with D3's dispersion, relaxed 64 placings of 4 pairs of endings, and has a work of separation of 4.37 J/m² for this one, against its own bare slabs", "In₂O₃ ends, before relaxing and in one cell of its face, in O, In₂ at 1.2 Å, In₂ at 1.5 Å, O₇ at 2.4 Å (the cut goes through a plane of O₈, and leaves it partly filled, with O)", "ZrRu ends, before relaxing and in one cell of its face, in Zr, Ru at 1.6 Å"], "other_endings": [], "bonding": "shortest distance across 1.99 Å (Zr–O, the film's atom first); contacts within 1.17 times their covalent radii and 0.7 Å of both atoms' shortest: Zr–O 20.4 per nm² at 1.99–2.42 Å, Ru–O 1.0 per nm² at 2.09 Å", "structure": {"cell_A": [[10.15, 0.0, 0.0], [0.0, 10.15, 0.0], [0.0, 0.0, 48.0]], "symbols": "O In In In In O O O O O O O O O O O In In In In In In In In O O O O O O O O O O O O In In In In In In In In O O O O O O O O O O O O In In In In In In In In O O O O O O O O O O O O In In In In In In In In O O O O O O O O O O O O In In In In In In In In O O O O O O O O O O O O In In In In In In In In O O O O O O O O O O O O In In In In In In In In O O O O O O O O O O O In In In In O Ru Zr Ru Zr Ru Zr Ru Zr Ru Zr Ru Zr Ru Zr Ru Zr Ru Zr Ru Zr Ru Zr Ru Zr Ru Zr Ru Zr Ru Zr Ru Zr Ru Zr Ru Zr Ru Zr Ru Zr Ru Zr Ru Zr Ru Zr Ru Zr Ru Zr Ru Zr Ru Zr Ru Zr Ru Zr Ru Zr Ru Zr Ru Zr Ru Zr Ru Zr Ru Zr Ru Zr Ru Zr Ru Zr Ru Zr Ru Zr", "substrate_atoms": 160, "positions_from_the_learned_potential_A": [[9.06, 6.18, 7.17], [4.91, 7.55, 8.7], [9.81, 7.58, 8.38], [2.46, 0.05, 8.91], [8.01, 5.12, 8.59], [1.59, 8.31, 8.82], [9.25, 3.57, 9.39], [6.76, 7.0, 8.93], [3.76, 1.6, 9.28], [3.71, 6.11, 9.48], [8.89, 9.05, 9.47], [6.85, 0.97, 9.47], [6.5, 4.15, 9.66], [1.1, 1.17, 9.92], [9.12, 6.37, 10.05], [4.01, 9.01, 9.78], [7.69, 7.78, 10.77], [7.72, 2.53, 10.5], [2.57, 2.4, 10.84], [2.56, 7.49, 10.72], [5.23, 0.53, 10.61], [10.04, 4.73, 10.92], [10.08, 9.92, 10.9], [5.19, 5.23, 10.81], [9.01, 1.28, 11.78], [3.97, 3.8, 11.71], [6.16, 8.99, 11.69], [1.17, 6.22, 11.73], [3.58, 1.02, 12.09], [1.59, 8.98, 11.98], [6.66, 6.25, 12.03], [8.54, 3.94, 12.16], [3.91, 6.59, 12.18], [6.3, 1.67, 12.15], [8.94, 8.68, 12.31], [1.24, 3.5, 12.08], [2.58, 5.07, 12.96], [7.54, 0.09, 12.96], [9.78, 2.54, 13.31], [0.34, 7.61, 13.29], [5.43, 7.64, 13.26], [4.77, 2.49, 13.31], [7.59, 5.09, 13.63], [2.55, 10.12, 13.62], [6.28, 3.51, 14.39], [3.87, 8.58, 14.39], [1.2, 1.57, 14.39], [8.95, 6.64, 14.39], [6.64, 9.04, 14.48], [8.58, 1.11, 14.48], [3.51, 3.96, 14.48], [1.57, 6.19, 14.48], [1.11, 8.95, 14.85], [6.19, 6.28, 14.85], [3.96, 1.2, 14.85], [9.04, 3.87, 14.85], [2.54, 2.54, 15.82], [2.54, 7.61, 15.82], [7.61, 7.61, 15.82], [7.61, 2.54, 15.82], [0.0, 5.42, 15.82], [5.08, 9.81, 15.82], [5.08, 4.73, 15.82], [0.0, 0.34, 15.82], [3.96, 6.28, 16.79], [9.04, 8.95, 16.79], [1.11, 3.87, 16.79], [6.19, 1.2, 16.79], [8.58, 6.19, 17.15], [6.64, 3.96, 17.15], [1.57, 1.11, 17.15], [3.51, 9.04, 17.15], [8.95, 1.57, 17.24], [1.2, 6.64, 17.24], [3.87, 3.51, 17.24], [6.28, 8.58, 17.24], [7.61, 0.0, 18.02], [2.54, 5.08, 18.02], [4.73, 7.61, 18.36], [5.42, 2.54, 18.36], [0.34, 2.54, 18.36], [9.81, 7.61, 18.36], [2.54, 0.0, 18.7], [7.61, 5.08, 18.7], [1.2, 8.58, 19.47], [8.95, 3.51, 19.47], [6.28, 6.64, 19.47], [3.87, 1.57, 19.47], [1.57, 3.96, 19.56], [3.51, 6.19, 19.56], [8.58, 9.04, 19.56], [6.64, 1.11, 19.56], [6.19, 3.87, 19.92], [1.11, 1.2, 19.92], [9.04, 6.28, 19.92], [3.96, 8.95, 19.92], [7.61, 7.61, 20.89], [7.61, 2.54, 20.89], [2.54, 2.54, 20.89], [2.54, 7.61, 20.89], [5.08, 0.34, 20.89], [0.0, 4.73, 20.89], [0.0, 9.81, 20.89], [5.08, 5.42, 20.89], [9.04, 1.2, 21.86], [3.96, 3.87, 21.86], [6.19, 8.95, 21.86], [1.11, 6.28, 21.86], [3.51, 1.11, 22.23], [1.57, 9.04, 22.23], [6.64, 6.19, 22.23], [8.58, 3.96, 22.23], [3.87, 6.64, 22.32], [6.28, 1.57, 22.32], [8.95, 8.58, 22.32], [1.2, 3.51, 22.32], [2.54, 5.11, 23.13], [7.62, 10.11, 22.97], [9.88, 2.51, 23.41], [0.37, 7.59, 23.42], [5.34, 7.66, 23.39], [4.68, 2.53, 23.34], [7.64, 5.1, 23.68], [2.47, 0.05, 23.73], [6.11, 3.71, 24.29], [3.82, 8.73, 24.56], [1.26, 1.59, 24.72], [8.96, 6.56, 24.3], [6.55, 9.13, 24.6], [8.68, 1.0, 24.51], [3.38, 4.13, 25.07], [1.78, 6.38, 24.7], [0.93, 9.05, 24.96], [6.12, 6.4, 25.01], [4.07, 1.26, 24.97], [8.88, 3.69, 25.02], [2.73, 2.29, 26.2], [2.41, 8.1, 26.21], [7.76, 7.7, 25.52], [7.28, 2.31, 25.24], [8.72, 6.71, 27.79], [4.99, 9.77, 26.04], [5.3, 4.87, 26.17], [10.15, 0.4, 26.12], [3.89, 5.68, 27.61], [0.55, 8.98, 28.25], [1.17, 3.58, 27.06], [6.45, 1.04, 26.67], [6.63, 6.07, 28.24], [1.56, 1.09, 27.63], [3.87, 0.13, 27.9], [9.35, 2.14, 28.12], [1.32, 6.33, 28.17], [4.03, 2.81, 27.84], [5.92, 8.89, 27.93], [7.9, 9.76, 27.6], [2.11, 5.3, 26.46], [6.25, 2.79, 27.92], [9.18, 4.05, 27.07], [2.09, 4.35, 29.47], [0.11, 0.49, 40.83], [1.13, 2.52, 39.55], [0.12, 0.49, 37.8], [1.13, 2.52, 36.23], [0.12, 0.49, 34.56], [1.13, 2.49, 32.9], [0.14, 0.55, 31.32], [1.03, 2.52, 29.08], [1.13, 7.59, 40.83], [2.15, 9.62, 39.55], [1.13, 7.6, 37.8], [2.15, 9.63, 36.23], [1.14, 7.6, 34.58], [2.17, 9.62, 32.8], [1.15, 7.53, 31.39], [2.22, 9.75, 29.02], [2.14, 4.55, 40.83], [3.16, 6.58, 39.55], [2.15, 4.55, 37.8], [3.16, 6.58, 36.23], [2.15, 4.55, 34.59], [3.18, 6.6, 32.91], [2.14, 4.54, 31.54], [3.12, 6.51, 29.33], [7.22, 9.62, 40.83], [8.24, 1.5, 39.55], [7.22, 9.63, 37.8], [8.24, 1.51, 36.23], [7.21, 9.63, 34.57], [8.22, 1.52, 32.99], [7.23, 9.63, 31.31], [8.34, 1.62, 29.82], [8.23, 6.58, 40.83], [9.25, 8.61, 39.55], [8.24, 6.58, 37.8], [9.25, 8.61, 36.23], [8.23, 6.59, 34.6], [9.26, 8.63, 33.0], [8.24, 6.59, 31.39], [9.52, 8.69, 29.81], [9.25, 3.53, 40.83], [0.12, 5.56, 39.55], [9.25, 3.54, 37.8], [0.12, 5.57, 36.23], [9.25, 3.53, 34.6], [0.11, 5.55, 33.04], [9.26, 3.56, 31.38], [0.28, 5.56, 29.78], [4.17, 8.61, 40.83], [5.19, 0.49, 39.55], [4.18, 8.61, 37.8], [5.19, 0.49, 36.23], [4.18, 8.62, 34.53], [5.18, 0.48, 32.85], [4.18, 8.6, 31.15], [5.15, 0.33, 29.44], [5.19, 5.56, 40.83], [6.21, 7.59, 39.55], [5.19, 5.57, 37.8], [6.21, 7.6, 36.23], [5.19, 5.57, 34.58], [6.19, 7.62, 32.9], [5.15, 5.56, 31.31], [6.23, 7.62, 29.49], [6.2, 2.52, 40.83], [7.22, 4.55, 39.55], [6.21, 2.52, 37.8], [7.22, 4.55, 36.23], [6.2, 2.52, 34.57], [7.2, 4.57, 32.98], [6.17, 2.53, 31.22], [7.23, 4.77, 29.73], [3.16, 1.5, 40.83], [4.18, 3.53, 39.55], [3.16, 1.51, 37.8], [4.18, 3.54, 36.23], [3.16, 1.49, 34.55], [4.18, 3.51, 32.97], [3.15, 1.5, 31.21], [4.02, 3.5, 29.73]], "relaxed_positions_A": [[9.06, 6.18, 7.17], [4.91, 7.55, 8.7], [9.81, 7.58, 8.38], [2.46, 0.05, 8.91], [8.01, 5.12, 8.59], [1.59, 8.31, 8.82], [9.25, 3.57, 9.39], [6.76, 7.0, 8.93], [3.76, 1.6, 9.28], [3.71, 6.11, 9.48], [8.89, 9.05, 9.47], [6.85, 0.97, 9.47], [6.5, 4.15, 9.66], [1.1, 1.17, 9.92], [9.12, 6.37, 10.05], [4.01, 9.01, 9.78], [7.69, 7.78, 10.77], [7.72, 2.53, 10.5], [2.57, 2.4, 10.84], [2.56, 7.49, 10.72], [5.23, 0.53, 10.61], [10.04, 4.73, 10.92], [10.08, 9.92, 10.9], [5.19, 5.23, 10.81], [9.01, 1.28, 11.78], [3.97, 3.8, 11.71], [6.16, 8.99, 11.69], [1.17, 6.22, 11.73], [3.58, 1.02, 12.09], [1.59, 8.98, 11.98], [6.66, 6.25, 12.03], [8.54, 3.94, 12.16], [3.91, 6.59, 12.18], [6.3, 1.67, 12.15], [8.94, 8.68, 12.31], [1.24, 3.5, 12.08], [2.58, 5.07, 12.96], [7.54, 0.09, 12.96], [9.78, 2.54, 13.31], [0.34, 7.61, 13.29], [5.43, 7.64, 13.26], [4.77, 2.49, 13.31], [7.59, 5.09, 13.63], [2.55, 10.12, 13.62], [6.28, 3.51, 14.39], [3.87, 8.58, 14.39], [1.2, 1.57, 14.39], [8.95, 6.64, 14.39], [6.64, 9.04, 14.48], [8.58, 1.11, 14.48], [3.51, 3.96, 14.48], [1.57, 6.19, 14.48], [1.11, 8.95, 14.85], [6.19, 6.28, 14.85], [3.96, 1.2, 14.85], [9.04, 3.87, 14.85], [2.54, 2.54, 15.82], [2.54, 7.61, 15.82], [7.61, 7.61, 15.82], [7.61, 2.54, 15.82], [0.0, 5.42, 15.82], [5.08, 9.81, 15.82], [5.08, 4.73, 15.82], [0.0, 0.34, 15.82], [3.96, 6.28, 16.79], [9.04, 8.95, 16.79], [1.11, 3.87, 16.79], [6.19, 1.2, 16.79], [8.58, 6.19, 17.15], [6.64, 3.96, 17.15], [1.57, 1.11, 17.15], [3.51, 9.04, 17.15], [8.95, 1.57, 17.24], [1.2, 6.64, 17.24], [3.87, 3.51, 17.24], [6.28, 8.58, 17.24], [7.61, 0.0, 18.02], [2.54, 5.08, 18.02], [4.73, 7.61, 18.36], [5.42, 2.54, 18.36], [0.34, 2.54, 18.36], [9.81, 7.61, 18.36], [2.54, 0.0, 18.7], [7.61, 5.08, 18.7], [1.2, 8.58, 19.47], [8.95, 3.51, 19.47], [6.28, 6.64, 19.47], [3.87, 1.57, 19.47], [1.57, 3.96, 19.56], [3.51, 6.19, 19.56], [8.58, 9.04, 19.56], [6.64, 1.11, 19.56], [6.19, 3.87, 19.92], [1.11, 1.2, 19.92], [9.04, 6.28, 19.92], [3.96, 8.95, 19.92], [7.61, 7.61, 20.89], [7.61, 2.54, 20.89], [2.54, 2.54, 20.89], [2.54, 7.61, 20.89], [5.08, 0.34, 20.89], [0.0, 4.73, 20.89], [0.0, 9.81, 20.89], [5.08, 5.42, 20.89], [9.04, 1.2, 21.86], [3.96, 3.87, 21.86], [6.19, 8.95, 21.86], [1.11, 6.28, 21.86], [3.51, 1.11, 22.23], [1.57, 9.04, 22.23], [6.64, 6.19, 22.23], [8.58, 3.96, 22.23], [3.87, 6.64, 22.32], [6.28, 1.57, 22.32], [8.95, 8.58, 22.32], [1.2, 3.51, 22.32], [2.54, 5.11, 23.14], [7.62, 10.1, 22.97], [9.89, 2.5, 23.43], [0.38, 7.6, 23.43], [5.33, 7.66, 23.42], [4.66, 2.54, 23.36], [7.63, 5.1, 23.7], [2.48, 0.04, 23.76], [6.11, 3.69, 24.29], [3.82, 8.69, 24.61], [1.26, 1.59, 24.73], [8.97, 6.56, 24.28], [6.55, 9.14, 24.6], [8.7, 0.98, 24.49], [3.38, 4.12, 25.03], [1.77, 6.4, 24.72], [0.94, 9.04, 24.98], [6.14, 6.39, 24.99], [4.07, 1.25, 24.99], [8.86, 3.67, 25.04], [2.73, 2.3, 26.2], [2.37, 8.11, 26.26], [7.78, 7.71, 25.51], [7.27, 2.26, 25.2], [8.7, 6.74, 27.81], [4.98, 9.75, 26.08], [5.31, 4.92, 26.2], [10.13, 0.38, 26.16], [3.88, 5.85, 27.52], [0.55, 9.01, 28.24], [1.14, 3.59, 27.05], [6.45, 1.05, 26.66], [6.64, 6.01, 28.28], [1.58, 1.13, 27.64], [3.93, 0.18, 27.93], [9.35, 2.16, 28.12], [1.27, 6.33, 28.13], [3.98, 2.95, 27.83], [5.91, 8.81, 27.9], [7.88, 9.76, 27.64], [2.11, 5.28, 26.45], [6.2, 2.8, 27.88], [9.18, 4.07, 27.1], [2.12, 4.39, 29.48], [0.13, 0.48, 40.87], [1.15, 2.52, 39.59], [0.13, 0.49, 37.84], [1.15, 2.52, 36.28], [0.14, 0.49, 34.61], [1.15, 2.5, 32.95], [0.16, 0.58, 31.33], [1.06, 2.55, 29.1], [1.15, 7.59, 40.87], [2.16, 9.62, 39.59], [1.15, 7.59, 37.84], [2.17, 9.63, 36.28], [1.16, 7.61, 34.61], [2.17, 9.62, 32.86], [1.2, 7.54, 31.4], [2.23, 9.79, 29.01], [2.16, 4.54, 40.87], [3.18, 6.58, 39.59], [2.16, 4.55, 37.84], [3.18, 6.58, 36.28], [2.17, 4.55, 34.63], [3.19, 6.59, 32.94], [2.15, 4.52, 31.56], [3.14, 6.53, 29.32], [7.24, 9.62, 40.87], [8.25, 1.5, 39.59], [7.24, 9.62, 37.84], [8.26, 1.51, 36.28], [7.23, 9.63, 34.6], [8.23, 1.51, 33.01], [7.24, 9.63, 31.33], [8.36, 1.63, 29.84], [8.25, 6.57, 40.87], [9.27, 8.61, 39.59], [8.25, 6.58, 37.84], [9.27, 8.61, 36.28], [8.24, 6.59, 34.62], [9.27, 8.62, 33.03], [8.27, 6.59, 31.4], [9.57, 8.72, 29.85], [9.27, 3.53, 40.87], [0.13, 5.56, 39.59], [9.27, 3.53, 37.84], [0.14, 5.57, 36.28], [9.26, 3.53, 34.63], [0.13, 5.56, 33.05], [9.28, 3.58, 31.4], [0.3, 5.62, 29.81], [4.19, 8.6, 40.87], [5.21, 0.49, 39.59], [4.19, 8.61, 37.84], [5.21, 0.49, 36.28], [4.2, 8.62, 34.58], [5.19, 0.47, 32.9], [4.19, 8.58, 31.16], [5.15, 0.29, 29.53], [5.21, 5.56, 40.87], [6.22, 7.59, 39.59], [5.21, 5.56, 37.84], [6.23, 7.6, 36.28], [5.21, 5.57, 34.61], [6.21, 7.61, 32.92], [5.16, 5.56, 31.34], [6.26, 7.6, 29.52], [6.22, 2.51, 40.87], [7.24, 4.55, 39.59], [6.22, 2.52, 37.84], [7.24, 4.55, 36.28], [6.22, 2.51, 34.6], [7.21, 4.56, 33.01], [6.19, 2.52, 31.3], [7.23, 4.73, 29.8], [3.18, 1.5, 40.87], [4.19, 3.53, 39.59], [3.18, 1.5, 37.84], [4.2, 3.54, 36.28], [3.18, 1.49, 34.6], [4.19, 3.5, 33.01], [3.14, 1.5, 31.25], [4.04, 3.49, 29.78]], "largest_force_eV_per_A": 0.042}, "notes_on_the_results": {"warnings": ["Alone, the slab of In₂O₃ has states deep in its gap, as a face that isn't fully reconstructed does. Its bare levels, the dipole and the work may therefore be far from a real surface's, and so may the line-up where the crystals hardly bond.", "The Fermi level has reached r²SCAN's own conduction band, whose carriers hold it back, so the barriers are less sure. The edges are read just behind the relaxed atoms.", "A negative barrier's size isn't reliable, since the edges were corrected after the charge had settled, and the k-mesh misses the band's extremum. It means that there is little or no barrier, and that the other is about the gap.", "The joined cell has rearranged, moving an atom of In in In₂O₃ by 2.7 Å, and another search could end elsewhere.", "The crystals have begun to react or mix, and the values include that. These atoms have lost at least half of their shortest bonds to their own crystal, and are bonded to the other: 2 In of In₂O₃ (from O to Zr), 4 O of In₂O₃ (from In to Zr) and 1 O of In₂O₃ (from In to Ru).", "Alone, the slab of In₂O₃ has rearranged, moving an atom of O by 2.9 Å. Its bare levels are that slab's, and the work is measured against it.", "The method joins the film to the table's slab again only where under 0.5 J/m² of work is left, so this joined cell is the search's own, and may not be the lowest. A lower one would have a higher work, and could have another line-up and dipole.", "The comparison with measurements had each search's own bare slabs and joined cell, so it doesn't test a work that is found this way."]}, "run_times": ["structure search with the learned potential PET-MAD and D3 (240 atoms): 963 s on 16 vCPUs (Intel Xeon).", "r²SCAN+rVV10 potentials and edges of a bulk crystal in our DFT code (40 atoms): 42 s on 16 vCPUs (Intel Xeon).", "HSE06 band edges of a bulk crystal in our DFT code (40 atoms): 15 s on 60 vCPUs (AMD EPYC).", "r²SCAN+rVV10 relaxation of a slab in our DFT code, 3 runs (80 to 240 atoms): 207 to 721 s each on 16 vCPUs (AMD EPYC).", "r²SCAN+rVV10 single point of a slab in our DFT code (240 atoms): 726 s on 60 vCPUs (Intel Xeon).", "r²SCAN+rVV10 single point of a slab in our DFT code, 2 runs (80 to 160 atoms): 129 to 517 s each on 16 vCPUs (AMD EPYC).", "r²SCAN+rVV10 single point of the table's slab in our DFT code (160 atoms): 214 s on 16 vCPUs (AMD EPYC).", "HSE06 band edges of In₂O₃, at listed points and over the zone, in our DFT code (40 atoms): 23 s on 16 vCPUs (Intel Xeon)."]}